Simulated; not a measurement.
{"formula": "Ca6Co(CN2)2N3", "space_group": "P2_12_12", "property": "a calculation that gave no result", "of": {"calculation": "the electrons' response", "settings": {"functional": "hse06"}}, "method": {"name": "the electrons' response in HSE06, for the crystal as relaxed in r²SCAN", "program": "dft"}, "notes": ["The remaining notes are on the crystal's structure and ground state.", "r²SCAN can choose the wrong magnetic order, or give one to a crystal that really has none."], "caution": "The crystal's structure or ground state is in some doubt; see the notes after the results.", "structure": {"cell": {"a": 9.373, "b": 13.94, "c": 3.589}, "sites": [["Ca", "4c", 0.0643, 0.3898, 0.4115], ["Ca", "4c", 0.1018, 0.8379, 0.0421], ["Ca", "4c", 0.2389, 0.5513, 0.9114], ["Co", "2a", 0, 0, 0.5593], ["C", "4c", 0.2112, 0.2175, 0.7186], ["N", "2b", 0, 0.5, 0.9116], ["N", "4c", 0.1136, 0.2571, 0.8879], ["N", "4c", 0.1725, 0.9408, 0.562], ["N", "4c", 0.1817, 0.6822, 0.4247]], "relaxed_in": "r²SCAN", "starting_structure": "a guess, made by putting other elements into another crystal's structure, and relaxing or resizing it with learned potentials"}, "ground_state": {"method": "r²SCAN", "program": "dft", "energy_above_hull_meV_per_atom": 0, "magnetic_order": "antiferromagnetic"}, "notes_on_the_results": {"notes": ["It was stopped before it finished.", "The remaining notes are on the crystal's structure and ground state.", "Without a U, the gap in r²SCAN of a compound with moments on an open d shell can be several times too narrow."]}, "run_times": {"this_calculation": ["HSE06 single point (64 atoms, 12 k-points, spin-polarised): 4.5 min on 16 vCPUs (AMD EPYC).", "HSE06 DFPT permittivity and Born charges with their ground state, unfinished (64 atoms, 12 k-points, spin-polarised): 10 h on 32 vCPUs (AMD EPYC).", "Together these used 321 vCPU-hours."]}}